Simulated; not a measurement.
{"material": "amorphous Si₆₃Ta₂₆Al₁₁ oxynitride with 39% N", "family": "silicate, aluminate and oxynitride glasses", "design": {"Al": 11, "Mg": 0, "Sr": 0, "La": 0, "Y": 0, "Sc": 0, "Ta": 26, "Ti": 0, "nitrogen": 39}, "nominal_atomic_percent": {"Si": 23.02, "Ta": 9.5, "Al": 4.02, "O": 38.71, "N": 24.75}, "method": "One small cell of this glass, which a learned potential quenched from the melt. r²SCAN in the DFT code relaxed the atoms without spin, in a cell whose volume the potential had set, and HSE06 was run on the result. A gap lies between a cell's highest filled and lowest empty levels at Γ, so tail and defect states count. The formation energy is from the elements' crystals and O₂ and N₂ molecules, with no correction. The quench is many orders of magnitude faster than any real melt's, and the glass has no hydrogen or pores, so a deposited film may be denser or lighter. This composition may crystallise, unmix or lose nitrogen when it is really melted.", "check_against_measurements": "None of these values has been checked against measurements.", "atoms_in_the_cell": {"Al": 4, "N": 19, "O": 31, "Si": 18, "Ta": 7}, "shows_crystalline_order": false, "formation_energy_ev_per_atom": -2.141, "r2scan_gap_ev": 3.29, "hse06_gap_ev": 4.235, "relaxation": {"converged": true, "steps": 8, "energy_change_ev": -0.24, "largest_force_left_ev_per_angstrom": 0.036}, "structure_from_the_learned_potential": {"cubic_cell_side_angstrom": 10.192, "positions_angstrom": {"Al": [[6.723, 9.944, 0.734], [2.287, 5.488, 0.48], [2.62, 4.985, 3.587], [4.39, 7.766, 3.824]], "N": [[2.113, 2.53, 0.682], [6.282, 1.204, 9.844], [4.312, 5.852, 3.898], [1.499, 2.092, 7.848], [2.669, 3.027, 3.421], [3.645, 4.761, 1.503], [4.794, 10.031, 7.44], [4.885, 2.457, 2.106], [3.724, 1.596, 8.869], [10.002, 7.673, 1.351], [0.086, 8.249, 9.156], [4.765, 7.476, 1.914], [2.688, 4.432, 8.918], [1.305, 6.838, 7.014], [5.1, 3.387, 5.108], [3.156, 7.038, 9.756], [0.051, 2.251, 2.681], [0.322, 2.235, 5.21], [9.305, 3.61, 7.578]], "O": [[9.234, 0.975, 7.175], [1.88, 9.428, 7.488], [5.854, 0.755, 5.077], [4.994, 9.305, 10.153], [8.165, 9.206, 0.282], [3.146, 1.295, 5.456], [1.668, 0.486, 3.343], [4.391, 5.914, 6.905], [9.354, 5.619, 5.859], [2.739, 8.329, 3.841], [1.497, 5.778, 2.312], [8.486, 6.099, 9.494], [8.112, 3.273, 5.252], [5.306, 8.348, 5.192], [4.242, 0.095, 3.074], [9.772, 2.762, 0.094], [1.694, 5.127, 5.041], [2.702, 9.162, 1.295], [0.251, 7.143, 4.191], [0.523, 5.424, 10.066], [8.611, 0.275, 4.674], [9.035, 5.545, 2.538], [7.69, 3.323, 2.743], [7.266, 9.414, 6.666], [7.269, 0.88, 2.049], [6.334, 5.238, 1.859], [0.295, 0.326, 0.7], [6.968, 4.967, 6.857], [7.04, 5.571, 4.293], [9.769, 8.737, 6.43], [7.313, 3.723, 10.095]], "Si": [[0.066, 2.25, 6.933], [2.471, 2.744, 9.14], [8.402, 4.438, 6.358], [4.825, 5.801, 2.198], [2.771, 9.618, 2.884], [0.539, 1.9, 1.083], [9.841, 6.835, 10.017], [9.755, 9.13, 0.401], [3.33, 3.104, 1.803], [5.769, 9.633, 6.07], [7.569, 4.979, 2.904], [0.102, 6.621, 2.663], [1.34, 2.015, 3.858], [8.715, 9.938, 6.24], [0.662, 8.332, 7.565], [5.005, 0.484, 9.03], [3.873, 8.189, 0.658], [0.624, 6.212, 5.524]], "Ta": [[2.934, 0.739, 7.227], [8.98, 4.201, 9.401], [4.551, 1.848, 4.161], [8.806, 2.042, 4.007], [5.523, 5.135, 5.49], [6.552, 2.427, 1.166], [2.925, 6.086, 8.043]]}}, "structure_relaxed_by_dft": {"cubic_cell_side_angstrom": 10.192, "positions_angstrom": {"Al": [[6.722, 9.968, 0.76], [2.267, 5.511, 0.507], [2.643, 4.979, 3.604], [4.384, 7.736, 3.839]], "N": [[2.12, 2.536, 0.675], [6.281, 1.218, 9.88], [4.352, 5.838, 3.883], [1.515, 2.086, 7.838], [2.7, 3.015, 3.413], [3.648, 4.769, 1.481], [4.783, 10.049, 7.444], [4.909, 2.491, 2.093], [3.705, 1.58, 8.853], [10.037, 7.68, 1.349], [0.052, 8.266, 9.151], [4.747, 7.479, 1.914], [2.688, 4.434, 8.919], [1.278, 6.809, 7.04], [5.066, 3.425, 5.147], [3.123, 7.056, 9.758], [0.08, 2.272, 2.683], [0.324, 2.238, 5.201], [9.304, 3.594, 7.584]], "O": [[9.276, 0.94, 7.175], [1.828, 9.416, 7.421], [5.843, 0.769, 5.092], [5.002, 9.326, 10.164], [8.145, 9.184, 0.341], [3.17, 1.287, 5.42], [1.627, 0.453, 3.371], [4.342, 5.943, 6.877], [9.378, 5.525, 5.795], [2.757, 8.326, 3.852], [1.497, 5.773, 2.322], [8.509, 6.098, 9.472], [8.102, 3.177, 5.278], [5.314, 8.363, 5.186], [4.196, 0.158, 3.096], [9.77, 2.811, 0.118], [1.739, 5.122, 5.067], [2.703, 9.164, 1.312], [0.259, 7.124, 4.197], [0.539, 5.446, 10.056], [8.619, 0.27, 4.673], [9.02, 5.574, 2.53], [7.724, 3.335, 2.737], [7.26, 9.43, 6.68], [7.308, 0.93, 2.086], [6.347, 5.238, 1.865], [0.267, 0.365, 0.679], [6.983, 4.949, 6.863], [7.051, 5.513, 4.321], [9.719, 8.69, 6.422], [7.28, 3.74, 10.032]], "Si": [[0.07, 2.238, 6.938], [2.483, 2.739, 9.123], [8.394, 4.395, 6.345], [4.835, 5.802, 2.184], [2.771, 9.615, 2.902], [0.541, 1.924, 1.087], [9.852, 6.839, 10.015], [9.75, 9.136, 0.407], [3.342, 3.113, 1.789], [5.766, 9.633, 6.079], [7.573, 4.985, 2.91], [0.103, 6.626, 2.666], [1.357, 2.004, 3.853], [8.714, 9.933, 6.229], [0.628, 8.314, 7.555], [5.002, 0.516, 9.028], [3.869, 8.205, 0.652], [0.638, 6.188, 5.524]], "Ta": [[2.911, 0.715, 7.18], [8.948, 4.211, 9.395], [4.593, 1.846, 4.153], [8.807, 2.023, 3.973], [5.518, 5.145, 5.513], [6.571, 2.453, 1.16], [2.916, 6.088, 8.059]]}}, "run_times": ["a learned potential's quench at 7 K/ps in LAMMPS, 4 melts to a run, 4 runs (397 to 402 atoms): 3,692 to 4,019 s each on 4 vCPUs (AMD EPYC).", "a learned potential's quench of 6 small cells in LAMMPS (82 atoms): 225 s on 4 vCPUs (AMD EPYC).", "r²SCAN relaxation, 6 runs (77 to 82 atoms): 32 to 87 s each on 16 vCPUs (Intel Xeon).", "r²SCAN single point, 6 runs (77 to 82 atoms): 9 to 14 s each on 16 vCPUs (Intel Xeon).", "HSE06 single point, 6 runs (77 to 82 atoms): 16 to 30 s each on 16 vCPUs (AMD EPYC, Intel Xeon)."]}